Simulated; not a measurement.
{"formula": "Mg2Rh4AlGe", "space_group": "P4/mmm", "property": "plasma frequency and Fermi velocity", "method": {"name": "r²SCAN", "program": "The DFT code and BoltzTraP2 26.3.1", "known_error": "In our tests on 28 metals, its plasma frequencies missed the measured ones by 13% in the median and were mostly too high, most of all in the magnets Fe and FeSn, at 1.7 and 2.6 times the measured."}, "notes": ["BoltzTraP2 interpolated the bands from 432 irreducible k-points. The sums over the Fermi surface are at 300 K, without spin–orbit coupling. The plasma frequency is Drude's, unscreened. All electrons are taken to have one mean free path λ, which isn't calculated. Correlations that make electrons heavier are left out."], "structure": {"cell": {"a": 4.271, "c": 6.044}, "sites": [["Mg", "1a", 0, 0, 0], ["Mg", "1d", 0.5, 0.5, 0.5], ["Rh", "4i", 0, 0.5, 0.2478], ["Al", "1b", 0, 0, 0.5], ["Ge", "1c", 0.5, 0.5, 0]], "relaxed_in": "r²SCAN", "starting_structure": "a guess, made by putting other elements into another crystal's structure, and relaxing or resizing it with learned potentials"}, "values": {"plasma_frequency_eV": 4.68, "rms_fermi_velocity_1e5_m_per_s": 7.82, "resistivity_times_mean_free_path_1e-16_ohm_m2": 19.8, "lowest_plasma_frequency_eV": 4.46, "highest_plasma_frequency_eV": 4.78, "resistivity_times_mean_free_path_along_best_axis_1e-16_ohm_m2": 19.1, "resistivity_times_mean_free_path_along_worst_axis_1e-16_ohm_m2": 21.5}, "ground_state": {"method": "r²SCAN", "program": "dft", "energy_above_hull_meV_per_atom": 0, "magnetic_order": "none"}, "notes_on_the_results": {"notes": ["The plasma frequency is 4.78 eV in the ab plane and 4.46 along c, with a root mean square of 4.68. On their own k-mesh, these sums have 0.19 states per eV and atom at the Fermi level.", "The resistivity times λ is 19.1 × 10⁻¹⁶ Ω m² in the ab plane and 21.5 along c, with a harmonic mean of 19.8."]}, "run_times": {"this_property": ["r²SCAN single point with band energies, 2 runs (8 atoms, 392 k-points): 11 s (bands at 75 k-points) and 17 s (bands at 180 k-points) on 4 vCPUs (AMD EPYC).", "r²SCAN single point with band energies, 3 runs (8 atoms, 392 k-points): from 7 s (bands at 432 k-points) to 9 s (bands at 320 k-points) on 16 vCPUs (AMD EPYC), summing to 24 s.", "BoltzTraP2, band interpolation and Boltzmann transport, 3 runs (8 atoms, 6 bands): from 11 s (75 irreducible k-points) to 14 s (180 irreducible k-points) on 4 vCPUs (AMD EPYC), summing to 37 s.", "Together these used 11 vCPU-minutes."]}}